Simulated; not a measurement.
{"series": "Mg at the grain boundaries of Cu (fcc)", "what_changes": "the boundary", "about": "These values are gathered from the members' own records, and the series may have further members that aren't given here. A pair of members is compared in the methods that have both. The methods disagree on it if two put it in opposite orders, each by more than any stated margin, and it's otherwise too close to tell if one is within that margin. Signs are counted likewise. A percentage is null where the mean size is within the margin. Agreement between methods doesn't show that they're right.", "quantities": [{"quantity": "segregation energy, in eV: the guest's lowest form at the boundary less its lowest in the bulk, so negative where it's bound", "methods_and_checks": ["r²SCAN relaxations, from a learned potential's search, with the other methods as single points on those structures, scaled to their own lattices. They're at 0 K, with one guest in a small periodic cell. In our tests on 14 cases in metals, twice the area moved the lowest segregation energy by 0.04 eV on average (6% of the mean size, and at most 0.20 eV), and the change in the work of separation by 0.05 eV on average (5% of the mean size, and at most 0.39 eV). Harder searches on other potentials found a form over 0.05 eV lower, in the bulk or at the boundary, in none of 40 random cases, and on the faces in 1 of 40. This sort missed its lab check, of segregation energies in metals. Differences between guests' enthalpies in one metal were off by 0.43 eV, or 139% of their measured size. The median of three of our higher-energy boundaries stood for a polycrystal. Ours is the lowest site's energy at 0 K, while a measurement is made hot, and averages over many sites."], "members": [{"member": "Σ3 (111)[1-10] symmetric tilt boundary", "r²SCAN": 0.0, "PBEsol": 0.0, "RPBE": 0.0}, {"member": "Σ11 (113)[1-10] symmetric tilt boundary", "r²SCAN": -0.24, "PBEsol": -0.26, "RPBE": -0.21}, {"member": "Σ7 (111) twist boundary", "r²SCAN": -0.21, "PBEsol": -0.22, "RPBE": -0.17}, {"member": "Σ3 (112)[1-10] symmetric tilt boundary", "r²SCAN": -0.33, "PBEsol": -0.32, "RPBE": -0.29}, {"member": "Σ9 (114)[1-10] symmetric tilt boundary", "r²SCAN": -0.5, "PBEsol": -0.51, "RPBE": -0.43}, {"member": "Σ9 (111)/(-1-15)[1-10] asymmetric tilt boundary", "r²SCAN": -0.47, "PBEsol": -0.49, "RPBE": -0.4}, {"member": "Σ27 (115)[1-10] symmetric tilt boundary", "r²SCAN": -0.51, "PBEsol": -0.52, "RPBE": -0.43}, {"member": "Σ11 (332)[1-10] symmetric tilt boundary", "r²SCAN": -0.48, "PBEsol": -0.51, "RPBE": -0.41}, {"member": "Σ5 (001) twist boundary", "r²SCAN": -0.47, "PBEsol": -0.5, "RPBE": -0.41}, {"member": "Σ13 (320)[001] symmetric tilt boundary", "r²SCAN": -0.72, "PBEsol": -0.75, "RPBE": -0.62}, {"member": "Σ9 (221)[1-10] symmetric tilt boundary", "r²SCAN": -0.33, "PBEsol": -0.36, "RPBE": -0.27}, {"member": "Σ19 (331)[1-10] symmetric tilt boundary", "r²SCAN": -0.35, "PBEsol": -0.37, "RPBE": -0.3}, {"member": "Σ13 (431)[-111] symmetric tilt boundary", "r²SCAN": -0.76, "PBEsol": -0.79, "RPBE": -0.64}, {"member": "Σ13 (510)[001] symmetric tilt boundary", "r²SCAN": -1.03, "PBEsol": -1.07, "RPBE": -0.88}, {"member": "Σ7 (321)[-111] symmetric tilt boundary", "r²SCAN": -0.65, "PBEsol": -0.68, "RPBE": -0.57}, {"member": "Σ5 (310)[001] symmetric tilt boundary", "r²SCAN": -0.93, "PBEsol": -0.96, "RPBE": -0.79}, {"member": "Σ17 (410)[001] symmetric tilt boundary", "r²SCAN": -0.99, "PBEsol": -1.03, "RPBE": -0.85}, {"member": "Σ5 (210)[001] symmetric tilt boundary", "r²SCAN": -0.58, "PBEsol": -0.6, "RPBE": -0.5}], "agreement": {"margin": 0.05, "all methods": {"on_each_member's_sign": {"agree": 17, "disagree": 0, "too_close_to_tell": 1}, "on_each_pair's_order": {"agree": 136, "disagree": 0, "too_close_to_tell": 17}}, "PBEsol against r²SCAN": {"on_each_member's_sign": {"agree": 17, "disagree": 0, "too_close_to_tell": 1}, "on_each_pair's_order": {"agree": 137, "disagree": 0, "too_close_to_tell": 16}, "mean_difference": -0.0217, "mean_absolute_difference_as_percent_of_the_mean_size": 4.3, "mean_absolute_difference_in_changes_between_members_as_percent_of_their_mean_size": 4.6}, "RPBE against r²SCAN": {"on_each_member's_sign": {"agree": 17, "disagree": 0, "too_close_to_tell": 1}, "on_each_pair's_order": {"agree": 136, "disagree": 0, "too_close_to_tell": 17}, "mean_difference": 0.0767, "mean_absolute_difference_as_percent_of_the_mean_size": 14.5, "mean_absolute_difference_in_changes_between_members_as_percent_of_their_mean_size": 14.4}}}, {"quantity": "change in the ideal work of separation, in eV for each guest, when the boundary is parted into two free faces, with the guest in its lowest form on or just under either face", "methods_and_checks": ["r²SCAN relaxations, from a learned potential's search, with the other methods as single points on those structures, scaled to their own lattices. They're at 0 K, with one guest in a small periodic cell. In our tests on 14 cases in metals, twice the area moved the lowest segregation energy by 0.04 eV on average (6% of the mean size, and at most 0.20 eV), and the change in the work of separation by 0.05 eV on average (5% of the mean size, and at most 0.39 eV). Harder searches on other potentials found a form over 0.05 eV lower, in the bulk or at the boundary, in none of 40 random cases, and on the faces in 1 of 40. This sort passed its lab check, of the sign of a guest's effect on cohesion in metals. Most of those measurements are loose, and the size of the change is unchecked."], "members": [{"member": "Σ3 (111)[1-10] symmetric tilt boundary", "r²SCAN": -0.6, "PBEsol": -0.63, "RPBE": -0.36}, {"member": "Σ11 (113)[1-10] symmetric tilt boundary", "r²SCAN": -0.55, "PBEsol": -0.6, "RPBE": -0.26}, {"member": "Σ7 (111) twist boundary", "r²SCAN": -0.4, "PBEsol": -0.42, "RPBE": -0.19}, {"member": "Σ3 (112)[1-10] symmetric tilt boundary", "r²SCAN": -0.43, "PBEsol": -0.49, "RPBE": -0.15}, {"member": "Σ9 (114)[1-10] symmetric tilt boundary", "r²SCAN": -0.29, "PBEsol": -0.32, "RPBE": -0.09}, {"member": "Σ9 (111)/(-1-15)[1-10] asymmetric tilt boundary", "r²SCAN": -0.35, "PBEsol": -0.39, "RPBE": -0.12}, {"member": "Σ27 (115)[1-10] symmetric tilt boundary", "r²SCAN": -0.32, "PBEsol": -0.36, "RPBE": -0.1}, {"member": "Σ11 (332)[1-10] symmetric tilt boundary", "r²SCAN": -0.27, "PBEsol": -0.3, "RPBE": -0.01}, {"member": "Σ5 (001) twist boundary", "r²SCAN": -0.34, "PBEsol": -0.36, "RPBE": -0.11}, {"member": "Σ13 (320)[001] symmetric tilt boundary", "r²SCAN": -0.19, "PBEsol": -0.24, "RPBE": 0.09}, {"member": "Σ9 (221)[1-10] symmetric tilt boundary", "r²SCAN": -0.43, "PBEsol": -0.46, "RPBE": -0.16}, {"member": "Σ19 (331)[1-10] symmetric tilt boundary", "r²SCAN": -0.42, "PBEsol": -0.46, "RPBE": -0.14}, {"member": "Σ13 (431)[-111] symmetric tilt boundary", "r²SCAN": -0.14, "PBEsol": -0.17, "RPBE": 0.12}, {"member": "Σ13 (510)[001] symmetric tilt boundary", "r²SCAN": 0.11, "PBEsol": 0.07, "RPBE": 0.33}, {"member": "Σ7 (321)[-111] symmetric tilt boundary", "r²SCAN": -0.22, "PBEsol": -0.27, "RPBE": 0.07}, {"member": "Σ5 (310)[001] symmetric tilt boundary", "r²SCAN": 0.01, "PBEsol": -0.03, "RPBE": 0.25}, {"member": "Σ17 (410)[001] symmetric tilt boundary", "r²SCAN": 0.08, "PBEsol": 0.04, "RPBE": 0.31}, {"member": "Σ5 (210)[001] symmetric tilt boundary", "r²SCAN": -0.37, "PBEsol": -0.41, "RPBE": -0.07}], "agreement": {"margin": 0.05, "all methods": {"on_each_member's_sign": {"agree": 12, "disagree": 3, "too_close_to_tell": 3}, "on_each_pair's_order": {"agree": 115, "disagree": 0, "too_close_to_tell": 38}}, "PBEsol against r²SCAN": {"on_each_member's_sign": {"agree": 16, "disagree": 0, "too_close_to_tell": 2}, "on_each_pair's_order": {"agree": 127, "disagree": 0, "too_close_to_tell": 26}, "mean_difference": -0.0378, "mean_absolute_difference_as_percent_of_the_mean_size": 12.3, "mean_absolute_difference_in_changes_between_members_as_percent_of_their_mean_size": 5.3}, "RPBE against r²SCAN": {"on_each_member's_sign": {"agree": 13, "disagree": 3, "too_close_to_tell": 2}, "on_each_pair's_order": {"agree": 117, "disagree": 0, "too_close_to_tell": 36}, "mean_difference": 0.252, "mean_absolute_difference_as_percent_of_the_mean_size": 82.1, "mean_absolute_difference_in_changes_between_members_as_percent_of_their_mean_size": 16.1}}}]}